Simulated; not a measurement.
{"material": "P6₃/mmc NiAs(10-11) on C2/m In₂Ge₂O₇(111)", "family": "metals on semiconductors and insulators", "design": {"substrate": "In2Ge2O7", "film": "NiAs", "fit": 1}, "method": "One abrupt interface between two stoichiometric slabs in vacuum, at 0 K, with the film strained to the substrate. Each crystal was relaxed beforehand in r²SCAN+rVV10 in VASP. The learned potential PET-MAD ranked its faces and endings, and with D3 chose the arrangement, and but for a ferromagnet set the film's thinning and inner displacements and each slab's far face, which DFT holds as they are. r²SCAN+rVV10 in our DFT code (PAW, 480 eV, dipole correction) relaxed up to 6 Å on each side of the interface, and the same atoms of each slab alone, for up to three pairs of endings. The values are those of the pair with the highest work of separation less what its two cuts cost in the potential. Band edges are those of the unstrained bulk crystals in HSE06, plus any spin–orbit shift from r²SCAN in VASP, lined up by the atoms' potentials in each slab's middle, and followed to the interface along any field there.", "check_against_measurements": {"summary": "The barriers were compared with published measurements on 249 pairs, whatever face was measured and with a pair's two barriers related by its measured gap, and were 0.45 eV off for electrons and 0.53 for holes (root mean square), with the largest misses on wide gaps. Their differences between two substrates under one metal beat predicting none, though for electrons only narrowly without the gaps of over 5 eV, but those between two metals on one substrate didn't: they were 0.44 eV off against 0.38, though 70% of those measured at 0.2 eV or more had the right sign. The works were compared with those of 62 pairs, mostly from liquid drops on ceramics or glass and then raised by 28% (the median by which the solid metals' calculated surface energies exceed their liquids' measured surface tensions), and were 0.76 J/m² too high on average, most of all on nitrides, SiC and diamond, and their differences were worse than predicting none (1.04 against 0.54 J/m²). The dipole is unchecked. Where two metals' barriers were calculated to differ by 0.65 eV or more, the measured difference was typically a third of that, so a ranking of metals is the calculation's, and may not hold in real contacts. The 25 electron barriers that were calculated at 0.6 eV or less, with 1.5 eV or more for holes, were 0.5 eV too low on average. About a fifth of the library was added after this comparison: most of its magnets, ordered alloys and semimetals, every crystal of over 24 atoms, and those with Pr, Nd or a noble gas. Eleven electron barriers with those metals, seven of them Cr's, were then 0.77 eV off, or 0.43 without Cr on BN, which was 2.2 eV too low. Three more were stopped unfinished.", "properties": {"electron barrier": {"bar": "missed, with an error in a change of substrate of 0.63 eV, against a bar of 0.40 and 1.31 for predicting no change", "least_change_taken_as_resolved": "0.65 eV"}, "hole barrier": {"bar": "missed, with an error in a change of substrate of 0.80 eV, against a bar of 0.40 and 1.71 for predicting no change", "least_change_taken_as_resolved": "0.8 eV"}}, "failed": {"a barrier's change between two metals on one substrate": "an error of 0.44 eV, against a bar of 0.40 and 0.38 for predicting no change", "work of separation": "an error in a change of 1.04 J/m², against a bar of 0.45 and 0.54 for predicting no change"}}, "known_limit": "Against measurements of liquid metals on crystals with a gap, this method's works of separation did worse than predicting no change. They are those of ideal, clean faces, and can be many times the measured ones, above all on diamond, SiC and nitrides. Where a line on other endings gives only their values, their warnings weren't printed. Such an ending may have a field, charge in its bands, next to no gap or rearranged atoms, as about half of those in a test of junctions did.", "warnings": ["Nothing tests whether the two crystals would react, or whether this interface could be grown. Other faces, endings or oxygen contents can give very different values."], "caution": "Some of these results are doubtful; see the notes after them.", "substrate": {"formula": "In2Ge2O7", "space_group": "C2/m", "lattice_lengths_A": [6.693, 8.808, 4.938], "face": "(111)", "cells_in_the_ending": 1, "outer_planes_before_relaxing": "O, InGeO at 0.6 Å, O at 0.8 Å, O at 1.2 Å", "hse06_gap_eV": 3.88, "spin_orbit_coupling_included": true, "bare_ionisation_energy_eV": 8.49, "bare_electron_affinity_eV": 4.62}, "film": {"formula": "NiAs", "space_group": "P6_3/mmc", "lattice_lengths_A": [3.593, 3.593, 4.999], "face": "(10-11)", "cells_in_the_ending": 1, "outer_planes_before_relaxing": "Ni, NiAs at 1.2 Å, As at 1.5 Å, Ni at 2.6 Å", "bare_work_function_eV": 4.76}, "fit": "4 cells of NiAs(10-11) on 2 of In₂Ge₂O₇(111), with [1-10-1] along [11-2], in 86.6 Å² and 212 atoms; the film is strained by +4.7% and −2.3% in the plane and −0.9% along its normal", "values": {"electron_barrier_eV": 0.42, "hole_barrier_eV": 3.46, "work_of_separation_J_per_m2": 1.28, "shortest_distance_across_A": 1.91, "interface_dipole_eV": -0.28}, "standard_errors": {"electron_barrier_eV": 0.2, "hole_barrier_eV": 0.2}, "definitions": {"electron_barrier_eV": "The substrate's conduction edge less the Fermi level.", "hole_barrier_eV": "The Fermi level less the substrate's valence edge.", "work_of_separation_J_per_m2": "The energy to part the interface into two relaxed slabs, with the film still strained.", "shortest_distance_across_A": "The shortest distance between an atom of the substrate and one of the film.", "interface_dipole_eV": "How far joining raises the film's levels against the substrate's, from where a common vacuum level puts them.", "standard_errors": "Rough allowances for tied endings, a field in a slab or charge in r²SCAN's bands. They aren't statistical, and leave out the method's own error."}, "search": ["the learned potential PET-MAD, with D3's dispersion, relaxed 32 placings of 2 pairs of endings, and has a work of separation of 1.32 J/m² for this one", "In₂Ge₂O₇ ends, before relaxing and in one cell of its face, in O, InGeO at 0.6 Å, O at 0.8 Å, O at 1.2 Å", "NiAs ends, before relaxing and in one cell of its face, in Ni, NiAs at 1.2 Å, As at 1.5 Å, Ni at 2.6 Å"], "other_endings": ["in the same DFT with NiAs ending in NiAs, As at 0.4 Å, Ni at 1.5 Å, NiAs at 2.8 Å, which ranks 0.22 J/m² behind: electron barrier 0.90 eV, hole barrier 2.98 eV, dipole −0.47 eV and work of separation 1.05 J/m²"], "bonding": "shortest distance across 1.91 Å (As–O, the film's atom first); contacts within 1.17 times their covalent radii and 0.7 Å of both atoms' shortest: As–O 1.2 per nm² at 1.91 Å, Ni–O 6.9 per nm² at 1.93–2.04 Å, Ni–Ge 1.2 per nm² at 2.30 Å, As–Ge 1.2 per nm² at 2.55 Å, Ni–In 2.3 per nm² at 2.62–2.94 Å, As–In 1.2 per nm² at 2.67 Å", "structure": {"cell_A": [[-0.845, 7.831, 0.0], [-11.062, 0.0, 0.0], [0.0, 0.0, 44.8]], "symbols": "O O In Ge O O O Ge In O O O O In Ge O O O Ge In O O O O In Ge O O O Ge In O O O O In Ge O O O Ge In O O O O In Ge O O O Ge In O O O O In Ge O O O Ge In O O O O In Ge O O O Ge In O O O O In Ge O O O Ge In O O O O In Ge O O O Ge In O O O O In Ge O O O Ge In O O O O In Ge O O O Ge In O O O O In Ge O O O Ge In O O As Ni As Ni As Ni As Ni As Ni As Ni As Ni As Ni As Ni As Ni As Ni As Ni As Ni As Ni As Ni As Ni As Ni As Ni As Ni As Ni As Ni As Ni As Ni As Ni As Ni As Ni As Ni As Ni As Ni As Ni As Ni As Ni As Ni As Ni As Ni As Ni As Ni As Ni As Ni As Ni", "substrate_atoms": 132, "positions_from_the_learned_potential_A": [[-4.17, 6.52, 6.63], [-3.19, 2.32, 7.02], [-4.29, 0.61, 7.31], [-5.24, 5.27, 7.43], [-6.26, 6.56, 8.03], [-0.81, 3.97, 7.04], [-0.72, 1.12, 7.54], [-1.66, 2.56, 7.84], [-2.69, 6.53, 8.35], [-3.97, 4.8, 8.53], [-3.04, 0.27, 8.99], [-1.85, 2.89, 9.59], [-2.35, 5.8, 10.38], [-3.58, 3.97, 10.4], [-3.59, 0.56, 10.61], [-4.55, 2.02, 10.63], [-5.43, 7.08, 11.05], [-5.43, 4.36, 11.41], [-0.96, 5.77, 11.45], [-0.86, 2.41, 11.63], [-2.24, 0.67, 11.69], [-2.41, 3.84, 12.18], [-1.39, 6.25, 13.08], [-0.71, 1.59, 13.57], [-2.93, 7.67, 13.64], [-2.91, 4.27, 13.81], [-3.93, 5.7, 13.88], [-3.92, 2.94, 14.27], [-3.91, 0.19, 14.67], [-4.93, 1.62, 14.74], [-5.75, 6.05, 14.91], [-1.6, 4.3, 14.97], [-1.77, 7.47, 15.46], [-5.43, 2.05, 16.37], [-5.61, 5.22, 16.86], [-1.45, 3.47, 16.92], [-1.43, 0.07, 17.09], [-2.45, 1.5, 17.17], [-3.28, 6.58, 17.56], [-3.27, 3.83, 17.95], [-4.29, 5.26, 18.03], [-4.27, 1.85, 18.19], [-0.12, 0.1, 18.26], [-5.82, 3.27, 18.75], [-4.8, 5.69, 19.65], [-4.11, 1.0, 20.14], [-0.8, 7.1, 20.19], [-0.74, 3.74, 20.37], [-1.78, 5.15, 20.43], [-1.75, 2.44, 20.9], [-2.63, 7.49, 21.21], [-2.77, 1.11, 21.24], [-3.62, 5.56, 21.42], [-4.92, 3.76, 21.4], [-5.34, 6.77, 22.12], [-3.35, 1.44, 22.86], [-3.46, 4.82, 23.34], [-4.83, 2.99, 23.29], [-5.67, 7.47, 23.69], [-0.34, 0.91, 23.68], [-1.38, 6.09, 24.6], [-1.13, 3.31, 24.23], [-2.38, 4.5, 24.68], [-2.15, 1.41, 24.66], [-4.32, 7.47, 24.8], [-3.63, 3.01, 25.08], [-9.7, 6.52, 6.63], [-8.72, 2.32, 7.02], [-9.83, 0.61, 7.31], [-10.77, 5.27, 7.43], [-0.73, 6.56, 8.03], [-6.34, 3.97, 7.04], [-6.25, 1.12, 7.54], [-7.19, 2.56, 7.84], [-8.22, 6.53, 8.35], [-9.5, 4.8, 8.53], [-8.57, 0.27, 8.99], [-7.38, 2.89, 9.59], [-7.88, 5.8, 10.38], [-9.11, 3.97, 10.4], [-9.12, 0.56, 10.61], [-10.08, 2.02, 10.63], [-10.96, 7.08, 11.05], [-10.96, 4.36, 11.41], [-6.49, 5.77, 11.45], [-6.39, 2.41, 11.63], [-7.77, 0.67, 11.69], [-7.94, 3.84, 12.18], [-6.92, 6.25, 13.08], [-6.24, 1.59, 13.57], [-8.47, 7.67, 13.64], [-8.44, 4.27, 13.81], [-9.46, 5.7, 13.88], [-9.45, 2.94, 14.27], [-9.44, 0.19, 14.67], [-10.46, 1.62, 14.74], [-11.28, 6.05, 14.91], [-7.13, 4.3, 14.97], [-7.3, 7.47, 15.46], [-10.97, 2.05, 16.37], [-11.14, 5.22, 16.86], [-6.98, 3.47, 16.92], [-6.96, 0.07, 17.09], [-7.98, 1.5, 17.17], [-8.81, 6.58, 17.56], [-8.81, 3.83, 17.95], [-9.82, 5.26, 18.03], [-9.8, 1.85, 18.19], [-5.65, 0.1, 18.26], [-11.35, 3.27, 18.75], [-10.33, 5.69, 19.65], [-9.63, 1.02, 20.2], [-6.36, 7.1, 20.2], [-6.32, 3.73, 20.34], [-7.35, 5.14, 20.42], [-7.27, 2.43, 21.01], [-8.19, 7.44, 21.28], [-8.29, 1.09, 21.33], [-9.16, 5.46, 21.49], [-10.46, 3.7, 21.52], [-10.88, 6.67, 22.11], [-8.79, 1.35, 23.02], [-8.79, 4.52, 23.4], [-10.28, 2.87, 23.47], [-11.39, 7.22, 23.67], [-5.82, 1.12, 23.7], [-7.1, 6.55, 24.39], [-6.26, 3.78, 24.63], [-7.67, 4.87, 24.76], [-7.63, 0.64, 24.7], [-10.12, 7.11, 24.89], [-9.46, 2.55, 25.5], [-5.56, 2.51, 38.17], [-9.14, 6.72, 37.69], [-6.8, 7.0, 37.77], [-4.57, 0.92, 36.67], [-9.24, 6.52, 35.45], [-6.75, 6.91, 35.36], [-6.38, 1.45, 35.17], [-8.03, 5.17, 33.95], [-6.69, 6.93, 32.94], [-6.35, 1.43, 32.72], [-9.83, 5.72, 32.5], [-8.46, 7.48, 31.45], [-6.29, 1.41, 30.28], [-9.93, 5.78, 30.14], [-7.27, 6.09, 29.94], [-5.95, 7.74, 28.71], [-9.73, 5.74, 27.8], [-7.37, 5.86, 27.62], [-7.19, 0.36, 27.31], [-8.85, 4.07, 26.58], [-8.54, 4.47, 38.17], [-0.21, 0.85, 37.69], [-8.93, 1.12, 37.77], [-7.54, 2.88, 36.67], [-0.31, 0.65, 35.45], [-8.88, 1.04, 35.36], [-9.35, 3.4, 35.17], [-11.01, 7.13, 33.95], [-8.82, 1.06, 32.94], [-9.33, 3.39, 32.72], [-1.75, 7.68, 32.5], [-10.68, 1.64, 31.48], [-9.29, 3.41, 30.32], [-1.55, 7.65, 30.06], [-9.39, 0.33, 30.08], [-8.17, 1.96, 28.76], [-1.72, 7.59, 27.64], [-9.6, 0.09, 27.84], [-10.27, 2.15, 27.11], [-11.32, 6.17, 26.23], [-11.52, 6.43, 38.17], [-3.18, 2.81, 37.69], [-0.84, 3.08, 37.77], [-10.52, 4.84, 36.67], [-3.28, 2.61, 35.45], [-0.8, 3.0, 35.36], [-1.27, 5.36, 35.17], [-2.08, 1.26, 33.95], [-0.74, 3.01, 32.94], [-1.24, 5.35, 32.72], [-3.88, 1.8, 32.5], [-2.49, 3.54, 31.47], [-1.23, 5.26, 30.25], [-3.89, 1.92, 30.02], [-1.34, 2.17, 29.85], [-10.97, 3.86, 28.62], [-4.02, 1.7, 27.61], [-1.6, 2.13, 27.47], [-1.8, 4.57, 27.16], [-3.8, 7.75, 26.7], [-2.59, 0.56, 38.17], [-6.16, 4.77, 37.69], [-3.82, 5.04, 37.77], [-2.44, 6.79, 36.67], [-6.26, 4.56, 35.45], [-3.77, 4.95, 35.36], [-4.25, 7.32, 35.17], [-5.05, 3.21, 33.95], [-3.71, 4.97, 32.94], [-4.22, 7.3, 32.72], [-6.86, 3.76, 32.5], [-5.55, 5.54, 31.5], [-4.16, 7.42, 30.34], [-6.79, 3.74, 30.08], [-4.29, 4.24, 30.1], [-3.07, 6.03, 28.8], [-6.86, 3.55, 27.68], [-3.92, 3.93, 27.95], [-5.01, 5.9, 27.29], [-5.23, 3.13, 26.19]], "relaxed_positions_A": [[-4.17, 6.52, 6.63], [-3.19, 2.32, 7.02], [-4.29, 0.61, 7.31], [-5.24, 5.27, 7.43], [-6.26, 6.56, 8.03], [-0.81, 3.97, 7.04], [-0.72, 1.12, 7.54], [-1.66, 2.56, 7.84], [-2.69, 6.53, 8.35], [-3.97, 4.8, 8.53], [-3.04, 0.27, 8.99], [-1.85, 2.89, 9.59], [-2.35, 5.8, 10.38], [-3.58, 3.97, 10.4], [-3.59, 0.56, 10.61], [-4.55, 2.02, 10.63], [-5.43, 7.08, 11.05], [-5.43, 4.36, 11.41], [-0.96, 5.77, 11.45], [-0.86, 2.41, 11.63], [-2.24, 0.67, 11.69], [-2.41, 3.84, 12.18], [-1.39, 6.25, 13.08], [-0.71, 1.59, 13.57], [-2.93, 7.67, 13.64], [-2.91, 4.27, 13.81], [-3.93, 5.7, 13.88], [-3.92, 2.94, 14.27], [-3.91, 0.19, 14.67], [-4.93, 1.62, 14.74], [-5.75, 6.05, 14.91], [-1.6, 4.3, 14.97], [-1.77, 7.47, 15.46], [-5.43, 2.05, 16.37], [-5.61, 5.22, 16.86], [-1.45, 3.47, 16.92], [-1.43, 0.07, 17.09], [-2.45, 1.5, 17.17], [-3.28, 6.58, 17.56], [-3.27, 3.83, 17.95], [-4.29, 5.26, 18.03], [-4.27, 1.85, 18.19], [-0.12, 0.1, 18.26], [-5.82, 3.27, 18.75], [-4.8, 5.69, 19.65], [-4.13, 0.99, 20.13], [-0.8, 7.1, 20.2], [-0.77, 3.72, 20.37], [-1.8, 5.14, 20.42], [-1.82, 2.39, 20.7], [-2.65, 7.49, 21.19], [-2.79, 1.1, 21.25], [-3.62, 5.56, 21.44], [-4.94, 3.77, 21.41], [-5.33, 6.81, 22.12], [-3.31, 1.51, 22.85], [-3.46, 4.82, 23.35], [-4.83, 3.0, 23.3], [-5.72, 7.46, 23.71], [-0.35, 0.92, 23.63], [-1.36, 6.11, 24.62], [-1.14, 3.34, 24.21], [-2.38, 4.52, 24.72], [-2.13, 1.43, 24.7], [-4.35, 7.49, 24.78], [-3.65, 3.0, 25.09], [-9.7, 6.52, 6.63], [-8.72, 2.32, 7.02], [-9.83, 0.61, 7.31], [-10.77, 5.27, 7.43], [-0.73, 6.56, 8.03], [-6.34, 3.97, 7.04], [-6.25, 1.12, 7.54], [-7.19, 2.56, 7.84], [-8.22, 6.53, 8.35], [-9.5, 4.8, 8.53], [-8.57, 0.27, 8.99], [-7.38, 2.89, 9.59], [-7.88, 5.8, 10.38], [-9.11, 3.97, 10.4], [-9.12, 0.56, 10.61], [-10.08, 2.02, 10.63], [-10.96, 7.08, 11.05], [-10.96, 4.36, 11.41], [-6.49, 5.77, 11.45], [-6.39, 2.41, 11.63], [-7.77, 0.67, 11.69], [-7.94, 3.84, 12.18], [-6.92, 6.25, 13.08], [-6.24, 1.59, 13.57], [-8.47, 7.67, 13.64], [-8.44, 4.27, 13.81], [-9.46, 5.7, 13.88], [-9.45, 2.94, 14.27], [-9.44, 0.19, 14.67], [-10.46, 1.62, 14.74], [-11.28, 6.05, 14.91], [-7.13, 4.3, 14.97], [-7.3, 7.47, 15.46], [-10.97, 2.05, 16.37], [-11.14, 5.22, 16.86], [-6.98, 3.47, 16.92], [-6.96, 0.07, 17.09], [-7.98, 1.5, 17.17], [-8.81, 6.58, 17.56], [-8.81, 3.83, 17.95], [-9.82, 5.26, 18.03], [-9.8, 1.85, 18.19], [-5.65, 0.1, 18.26], [-11.35, 3.27, 18.75], [-10.33, 5.69, 19.65], [-9.63, 1.01, 20.18], [-6.36, 7.1, 20.22], [-6.33, 3.73, 20.35], [-7.37, 5.13, 20.4], [-7.27, 2.4, 20.95], [-8.21, 7.43, 21.24], [-8.3, 1.08, 21.33], [-9.17, 5.45, 21.51], [-10.49, 3.68, 21.52], [-10.89, 6.68, 22.1], [-8.8, 1.36, 22.99], [-8.79, 4.51, 23.38], [-10.28, 2.87, 23.49], [-11.39, 7.24, 23.68], [-5.86, 1.12, 23.68], [-7.14, 6.54, 24.36], [-6.28, 3.77, 24.65], [-7.7, 4.87, 24.77], [-7.68, 0.76, 24.76], [-10.11, 7.15, 24.89], [-9.34, 2.48, 25.46], [-5.57, 2.49, 38.2], [-9.14, 6.7, 37.72], [-6.8, 6.97, 37.81], [-4.57, 0.89, 36.7], [-9.24, 6.49, 35.49], [-6.75, 6.88, 35.39], [-6.38, 1.42, 35.2], [-8.04, 5.14, 33.99], [-6.7, 6.9, 32.98], [-6.36, 1.4, 32.75], [-9.84, 5.69, 32.53], [-8.47, 7.45, 31.48], [-6.29, 1.38, 30.32], [-9.94, 5.73, 30.18], [-7.29, 6.06, 29.98], [-5.99, 7.72, 28.72], [-9.7, 5.73, 27.82], [-7.35, 5.81, 27.65], [-7.15, 0.32, 27.34], [-8.86, 4.04, 26.57], [-8.54, 4.44, 38.2], [-0.21, 0.82, 37.72], [-8.94, 1.1, 37.81], [-7.55, 2.85, 36.7], [-0.31, 0.62, 35.49], [-8.89, 1.01, 35.39], [-9.36, 3.38, 35.2], [-11.01, 7.1, 33.99], [-8.83, 1.03, 32.98], [-9.33, 3.36, 32.75], [-1.75, 7.65, 32.53], [-10.69, 1.61, 31.5], [-9.32, 3.36, 30.33], [-1.6, 7.59, 30.1], [-9.41, 0.28, 30.1], [-8.16, 1.91, 28.78], [-1.71, 7.6, 27.67], [-9.57, 0.07, 27.84], [-10.24, 2.13, 27.1], [-11.29, 6.17, 26.23], [-11.52, 6.4, 38.2], [-3.19, 2.78, 37.72], [-0.85, 3.05, 37.81], [-10.53, 4.81, 36.7], [-3.29, 2.58, 35.49], [-0.8, 2.97, 35.39], [-1.27, 5.33, 35.2], [-2.08, 1.23, 33.99], [-0.74, 2.99, 32.98], [-1.25, 5.32, 32.75], [-3.89, 1.78, 32.53], [-2.51, 3.52, 31.48], [-1.24, 5.23, 30.26], [-3.86, 1.83, 30.04], [-1.35, 2.13, 29.87], [-10.96, 3.84, 28.6], [-4.03, 1.63, 27.59], [-1.61, 2.14, 27.5], [-1.78, 4.58, 27.2], [-3.76, 7.72, 26.66], [-2.59, 0.53, 38.2], [-6.17, 4.74, 37.72], [-3.83, 5.01, 37.81], [-2.44, 6.77, 36.7], [-6.27, 4.54, 35.49], [-3.78, 4.93, 35.39], [-4.25, 7.29, 35.2], [-5.06, 3.19, 33.99], [-3.72, 4.94, 32.98], [-4.22, 7.28, 32.75], [-6.86, 3.74, 32.53], [-5.54, 5.51, 31.51], [-4.2, 7.33, 30.33], [-6.82, 3.71, 30.12], [-4.32, 4.17, 30.1], [-3.08, 6.0, 28.75], [-6.86, 3.51, 27.71], [-3.9, 3.86, 27.95], [-4.99, 5.84, 27.26], [-5.24, 3.09, 26.19]], "largest_force_eV_per_A": 0.058}, "notes_on_the_results": {"warnings": ["The Fermi level has reached r²SCAN's own conduction band, whose carriers hold it back, so the barriers are less sure. The edges are read just behind the relaxed atoms."]}, "run_times": ["structure search with the learned potential PET-MAD and D3 (212 atoms): 787 s on 16 vCPUs (AMD EPYC).", "r²SCAN+rVV10 potentials and edges of a bulk crystal in our DFT code (11 atoms): 6 s on 16 vCPUs (AMD EPYC).", "HSE06 band edges of a bulk crystal in our DFT code (11 atoms): 14 s on 16 vCPUs (Intel Xeon).", "r²SCAN+rVV10 relaxation of a slab in our DFT code, 5 runs (80 to 212 atoms): 71 to 602 s each on 16 vCPUs (AMD EPYC, Intel Xeon).", "r²SCAN+rVV10 single point of a slab in our DFT code, 2 runs (212 atoms): 287 to 360 s each on 60 vCPUs (AMD EPYC).", "r²SCAN+rVV10 single point of a slab in our DFT code, 3 runs (80 to 132 atoms): 131 to 167 s each on 16 vCPUs (AMD EPYC)."]}